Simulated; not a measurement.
{"series": "Adsorption of W(NtBu)2(NMe2)2 on α-Al₂O₃(0001)", "what_changes": "how the surface is ended", "about": "These values are gathered from the members' own records, and the series may have further members that aren't given here. A pair of members is compared in the methods that have both. The methods disagree on it if two put it in opposite orders, each by more than any stated margin, and it's otherwise too close to tell if one is within that margin. Signs are counted likewise. A percentage is null where the mean size is within the margin. Agreement between methods doesn't show that they're right.", "quantities": [{"quantity": "adsorption energy, in eV", "methods_and_checks": ["Plane-wave PAW DFT, with one adsorbate in a periodic slab's cell. A learned potential proposed the poses, r²SCAN+rVV10 relaxed the best, and the other functionals took its lowest structure, which they relaxed again on metals and left as it was elsewhere, so another form may be lower in them. Each value is for the lowest structure found in which the adsorbate stays whole, counted from the clean slab and the free adsorbate, and is negative for binding. A member that reacted in every start, or in effect in its lowest structure, is missing. Reactions weren't searched for and no barrier was calculated, so a member with no remark on a lower product may be only metastable too. Members can also differ in their cell, as each one's coverage shows, and unlike surfaces in their slab's thickness and in how fully they're ended."], "members": [{"member": "bare α-Al₂O₃(0001)", "note": "0.7 per nm²; N bonded to the surface's Al at 1.90 Å; its class is unchecked against measurements", "r²SCAN+rVV10": -3.98, "rev-vdW-DF2": -3.45, "RPBE-D3": -3.41, "HSE06-D3": -4.11, "ωB97M-V": -4.1}, {"member": "fluorinated α-Al₂O₃(0001), with 15.3 bridging F per nm²", "note": "0.7 per nm²; no bond to the surface; its class is unchecked against measurements", "r²SCAN+rVV10": -0.71, "rev-vdW-DF2": -0.61, "RPBE-D3": -0.76, "HSE06-D3": -0.91, "ωB97M-V": -0.79}, {"member": "hydroxylated α-Al₂O₃(0001), with 15.3 bridging OH per nm²", "note": "0.7 per nm²; no bond to the surface; its class is unchecked against measurements", "r²SCAN+rVV10": -1.08, "rev-vdW-DF2": -0.9, "RPBE-D3": -1.16, "HSE06-D3": -1.23, "ωB97M-V": -1.18}], "agreement": {"margin": 0.05, "all methods": {"on_each_member's_sign": {"agree": 3, "disagree": 0}, "on_each_pair's_order": {"agree": 3, "disagree": 0}}, "rev-vdW-DF2 against r²SCAN+rVV10": {"on_each_member's_sign": {"agree": 3, "disagree": 0}, "on_each_pair's_order": {"agree": 3, "disagree": 0}, "mean_difference": 0.27, "mean_absolute_difference_as_percent_of_the_mean_size": 14.0, "mean_absolute_difference_in_changes_between_members_as_percent_of_their_mean_size": 13.1}, "RPBE-D3 against r²SCAN+rVV10": {"on_each_member's_sign": {"agree": 3, "disagree": 0}, "on_each_pair's_order": {"agree": 3, "disagree": 0}, "mean_difference": 0.147, "mean_absolute_difference_as_percent_of_the_mean_size": 12.1, "mean_absolute_difference_in_changes_between_members_as_percent_of_their_mean_size": 19.9}, "HSE06-D3 against r²SCAN+rVV10": {"on_each_member's_sign": {"agree": 3, "disagree": 0}, "on_each_pair's_order": {"agree": 3, "disagree": 0}, "mean_difference": -0.16, "mean_absolute_difference_as_percent_of_the_mean_size": 8.3, "mean_absolute_difference_in_changes_between_members_as_percent_of_their_mean_size": 2.1}, "ωB97M-V against r²SCAN+rVV10": {"on_each_member's_sign": {"agree": 3, "disagree": 0}, "on_each_pair's_order": {"agree": 3, "disagree": 0}, "mean_difference": -0.1, "mean_absolute_difference_as_percent_of_the_mean_size": 5.2, "mean_absolute_difference_in_changes_between_members_as_percent_of_their_mean_size": 1.2}}}]}